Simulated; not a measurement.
{"material": "P-3m1 Ag₂F(10-10) on P2₁3 ZrOS(100)", "family": "metals on semiconductors and insulators", "design": {"substrate": "ZrOS", "film": "Ag2F", "fit": 1}, "method": "One abrupt interface between two stoichiometric slabs in vacuum, at 0 K, with the film strained to the substrate. Indices are on the axes of each space group's standard setting. Each crystal was relaxed beforehand in r²SCAN+rVV10 in VASP. The learned potential PET-MAD ranked its faces and endings, and with D3 chose the arrangement, and but for magnetic metals and some other magnets set the film's thinning and inner displacements and each slab's far face, which DFT holds as they are. r²SCAN+rVV10 in our DFT code (PAW, 480 eV, dipole correction) relaxed up to 6 Å on each side of the interface, and the same atoms of each slab alone, for up to three pairs of endings. The values are those of the pair with the highest work of separation less the cost of its two cuts, which is the potential's less what the bare slabs gain in DFT. Band edges are those of the unstrained bulk crystals in HSE06, plus any spin–orbit shift from r²SCAN in VASP, lined up by the atoms' potentials in each slab's middle, and followed to the interface along any field there.", "check_against_measurements": {"summary": "The barriers were compared with published measurements on 249 pairs, whatever face was measured and with a pair's two barriers related by its measured gap, and were 0.45 eV off for electrons and 0.53 for holes (root mean square), with the largest misses on wide gaps. Their differences between two substrates under one metal beat predicting none, though for electrons only narrowly without the gaps of over 5 eV, but those between two metals on one substrate didn't: they were 0.44 eV off against 0.38, though 70% of those measured at 0.2 eV or more had the right sign. The works were compared with those of 62 pairs, mostly from liquid drops on ceramics or glass and then raised by 28% (the median by which the solid metals' calculated surface energies exceed their liquids' measured surface tensions), and were 0.76 J/m² too high on average, most of all on nitrides, SiC and diamond, and their differences were worse than predicting none (1.04 against 0.54 J/m²). The dipole is unchecked. Where two metals' barriers were calculated to differ by 0.65 eV or more, the measured difference was typically a third of that, so a ranking of metals is the calculation's, and may not hold in real contacts. The 25 electron barriers that were calculated at 0.6 eV or less, with 1.5 eV or more for holes, were 0.5 eV too low on average. About a fifth of the library was added after this comparison: most of its magnets, ordered alloys and semimetals, every crystal of over 24 atoms, and those with Pr, Nd or a noble gas. Eleven electron barriers with those metals, seven of them Cr's, were then 0.77 eV off, or 0.43 without Cr on BN, which was 2.2 eV too low. Three more were stopped unfinished.", "properties": {"electron barrier": {"bar": "missed, with an error in a change of substrate of 0.63 eV, against a bar of 0.40 and 1.31 for predicting no change", "least_change_taken_as_resolved": "0.65 eV"}, "hole barrier": {"bar": "missed, with an error in a change of substrate of 0.80 eV, against a bar of 0.40 and 1.71 for predicting no change", "least_change_taken_as_resolved": "0.8 eV"}}, "failed": {"a barrier's change between two metals on one substrate": "an error of 0.44 eV, against a bar of 0.40 and 0.38 for predicting no change", "work of separation": "an error in a change of 1.04 J/m², against a bar of 0.45 and 0.54 for predicting no change"}}, "known_limit": "Against measurements of liquid metals on crystals with a gap, this method's works of separation did worse than predicting no change. They are those of ideal, clean faces, and can be many times the measured ones, above all on diamond, SiC and nitrides.", "warnings": ["Nothing tests how far the two crystals would react in time, or whether this interface could be grown. Other faces, endings or oxygen contents can give very different values."], "caution": "Some of these results are doubtful; see the notes after them.", "substrate": {"formula": "ZrOS", "space_group": "P2_13", "lattice_lengths_A": [5.708, 5.708, 5.708], "face": "(100)", "cells_in_the_ending": 1, "outer_planes_before_relaxing": "OS, Zr at 0.5 Å, Zr at 1.4 Å, OS at 1.9 Å", "on_the_relaxed_bare_face": "each element's outermost atom lies at a depth of 0.0 Å for S, 0.1 Å for O and 0.7 Å for Zr", "hse06_gap_eV": 3.48, "r2scan_rvv10_gap_without_spin_orbit_coupling_eV": 2.82, "spin_orbit_coupling_included": true, "bare_ionisation_energy_eV": 6.9, "bare_electron_affinity_eV": 3.42}, "film": {"formula": "Ag2F", "space_group": "P-3m1", "lattice_lengths_A": [2.97, 2.97, 5.714], "face": "(10-10)", "cells_in_the_ending": 1, "outer_planes_before_relaxing": "Ag, F at 0.9 Å, Ag at 1.7 Å, Ag at 2.6 Å", "on_the_relaxed_bare_face": "each element's outermost atom lies at a depth of 0.0 Å for F and 0.2 Å for Ag", "note": "The lattice lengths are the unstrained crystal's, and the bare levels the strained film's.", "bare_work_function_eV": 5.02}, "fit": "2 cells of Ag₂F(10-10) on 1 of ZrOS(100), with [1-210] along [010], in 32.6 Å² and 72 atoms; the film is strained by −0.1% and −3.9% in the plane and +2.6% along its normal", "values": {"electron_barrier_eV": 2.03, "hole_barrier_eV": 1.45, "work_of_separation_J_per_m2": 2.32, "shortest_distance_across_A": 2.05, "interface_dipole_eV": -0.43}, "standard_errors": {"work_of_separation_J_per_m2": 0.04, "electron_barrier_eV": 0.14, "hole_barrier_eV": 0.14, "interface_dipole_eV": 0.5, "shortest_distance_across_A": 0.03}, "definitions": {"electron_barrier_eV": "The substrate's conduction edge less the Fermi level.", "hole_barrier_eV": "The Fermi level less the substrate's valence edge.", "work_of_separation_J_per_m2": "The energy to part the interface into two relaxed slabs, with the film still strained.", "shortest_distance_across_A": "The shortest distance between an atom of the substrate and one of the film.", "interface_dipole_eV": "How far joining raises the film's levels against the substrate's, from where a common vacuum level puts them.", "standard_errors": "Rough allowances for tied endings, a field in a slab, charge in r²SCAN's bands or a semimetal's gap on the k-mesh. They aren't statistical, and leave out the method's own error."}, "search": ["the learned potential PET-MAD, with D3's dispersion, relaxed 96 placings of 3 pairs of endings, and has a work of separation of 2.31 J/m² for this one", "ZrOS ends, before relaxing and in one cell of its face, in OS, Zr at 0.5 Å, Zr at 1.4 Å, OS at 1.9 Å", "Ag₂F ends, before relaxing and in one cell of its face, in Ag, F at 0.9 Å, Ag at 1.7 Å, Ag at 2.6 Å"], "other_endings": ["in the same DFT with ZrOS ending in Zr, OS at 0.5 Å, OS at 1.5 Å, Zr at 2.0 Å, which ranks 0.04 J/m² behind: electron barrier 2.31 eV, hole barrier 1.17 eV, dipole +0.57 eV and work of separation 2.39 J/m², with a bare ionisation energy of 5.62 eV for ZrOS and F–Zr nearest across (its joined cell's furthest atom, of F, moved 1.02 Å; less sure, for a slab that may have changed form)", "another pair of endings ties with the first, in this ranking or in the potential's alone, so its values could have come first"], "bonding": "shortest distance across 2.05 Å (F–Zr, the film's atom first); contacts within 1.17 times their covalent radii and 0.7 Å of both atoms' shortest: F–Zr 9.2 per nm² at 2.05–2.25 Å, Ag–O 3.1 per nm² at 2.39 Å, Ag–S 9.2 per nm² at 2.53–2.73 Å", "structure": {"cell_A": [[5.708, 0.0, 0.0], [0.0, 5.708, 0.0], [0.0, 0.0, 46.08]], "symbols": "S O Zr Zr O S S O Zr Zr O S S O Zr Zr O S S O Zr Zr O S S O Zr Zr O S S O Zr Zr O S S O Zr Zr O S Ag F Ag Ag F Ag Ag F Ag Ag F Ag Ag F Ag Ag F Ag Ag F Ag Ag F Ag Ag F Ag Ag F Ag", "substrate_atoms": 42, "positions_from_the_learned_potential_A": [[2.58, 2.35, 6.76], [5.41, 3.29, 6.92], [1.19, 4.28, 7.6], [4.66, 1.9, 8.15], [0.55, 0.47, 8.42], [3.43, 5.22, 8.67], [0.51, 3.27, 9.76], [3.44, 2.31, 9.77], [1.83, 0.99, 10.06], [3.85, 3.9, 11.03], [2.3, 5.19, 11.44], [5.26, 0.46, 11.51], [2.38, 2.38, 12.48], [5.17, 3.39, 12.55], [1.02, 4.69, 13.03], [4.69, 1.83, 13.84], [0.54, 0.54, 14.32], [3.33, 5.24, 14.39], [0.47, 3.33, 15.33], [3.39, 2.31, 15.4], [1.83, 1.02, 15.88], [3.88, 3.88, 16.69], [2.31, 5.17, 17.18], [5.24, 0.47, 17.24], [2.38, 2.38, 18.19], [5.17, 3.39, 18.26], [1.02, 4.69, 18.74], [4.69, 1.83, 19.55], [0.54, 0.54, 20.03], [3.33, 5.24, 20.1], [0.47, 3.33, 21.04], [3.38, 2.31, 21.11], [1.83, 1.02, 21.59], [3.86, 3.88, 22.38], [2.31, 5.17, 22.9], [5.22, 0.49, 22.93], [2.41, 2.36, 23.94], [5.18, 3.42, 23.9], [1.01, 4.71, 24.46], [4.75, 1.85, 25.17], [0.35, 0.47, 25.73], [3.18, 5.16, 25.95], [2.18, 2.46, 39.11], [0.76, 0.66, 39.32], [2.18, 4.97, 38.08], [3.61, 2.97, 36.75], [2.19, 1.06, 36.3], [0.76, 5.23, 35.16], [2.19, 3.0, 34.26], [0.76, 1.27, 33.38], [2.19, 5.23, 32.51], [3.57, 3.0, 31.59], [2.14, 1.77, 29.8], [0.78, 5.24, 30.01], [2.11, 3.73, 28.07], [3.99, 2.23, 27.06], [2.03, 0.77, 27.72], [5.04, 2.46, 39.11], [3.61, 0.66, 39.32], [5.03, 4.97, 38.08], [0.75, 2.97, 36.75], [5.05, 1.06, 36.3], [3.62, 5.23, 35.16], [5.04, 3.0, 34.26], [3.61, 1.27, 33.38], [5.03, 5.19, 32.55], [0.8, 2.99, 31.63], [5.0, 1.29, 30.75], [3.57, 5.22, 29.96], [5.16, 2.95, 29.12], [0.49, 3.25, 26.1], [5.09, 5.18, 27.63]], "relaxed_positions_A": [[2.58, 2.35, 6.76], [5.41, 3.29, 6.92], [1.19, 4.28, 7.6], [4.66, 1.9, 8.15], [0.55, 0.47, 8.42], [3.43, 5.22, 8.67], [0.51, 3.27, 9.76], [3.44, 2.31, 9.77], [1.83, 0.99, 10.06], [3.85, 3.9, 11.03], [2.3, 5.19, 11.44], [5.26, 0.46, 11.51], [2.38, 2.38, 12.48], [5.17, 3.39, 12.55], [1.02, 4.69, 13.03], [4.69, 1.83, 13.84], [0.54, 0.54, 14.32], [3.33, 5.24, 14.39], [0.47, 3.33, 15.33], [3.39, 2.31, 15.4], [1.83, 1.02, 15.88], [3.88, 3.88, 16.69], [2.31, 5.17, 17.18], [5.24, 0.47, 17.24], [2.38, 2.38, 18.19], [5.17, 3.39, 18.26], [1.02, 4.69, 18.74], [4.69, 1.83, 19.55], [0.54, 0.54, 20.03], [3.33, 5.24, 20.1], [0.47, 3.33, 21.03], [3.38, 2.31, 21.1], [1.83, 1.02, 21.6], [3.86, 3.88, 22.39], [2.3, 5.17, 22.9], [5.22, 0.48, 22.92], [2.41, 2.36, 23.94], [5.17, 3.42, 23.9], [1.01, 4.7, 24.46], [4.75, 1.85, 25.19], [0.34, 0.46, 25.73], [3.17, 5.15, 25.97], [2.22, 2.48, 39.14], [0.79, 0.68, 39.35], [2.21, 4.99, 38.11], [3.64, 2.99, 36.78], [2.23, 1.08, 36.32], [0.8, 5.26, 35.18], [2.22, 3.02, 34.29], [0.8, 1.29, 33.41], [2.22, 5.24, 32.53], [3.62, 3.01, 31.57], [2.29, 1.76, 29.92], [0.78, 5.22, 30.02], [2.15, 3.75, 28.08], [3.96, 2.2, 27.05], [1.91, 0.81, 27.73], [5.07, 2.48, 39.14], [3.65, 0.68, 39.35], [5.07, 4.99, 38.11], [0.79, 2.99, 36.78], [5.08, 1.08, 36.32], [3.65, 5.26, 35.18], [5.08, 3.02, 34.29], [3.65, 1.29, 33.41], [5.07, 5.2, 32.57], [0.85, 3.0, 31.65], [5.1, 1.3, 30.84], [3.58, 5.26, 30.0], [5.25, 2.88, 29.08], [0.48, 3.24, 26.09], [5.05, 5.18, 27.66]], "largest_force_eV_per_A": 0.05}, "notes_on_the_results": {"warnings": ["The joined cell has rearranged, moving an atom of F in Ag₂F by 2.8 Å, and another search could end elsewhere.", "The crystals have begun to react or mix, and the values include that. These atoms have lost at least half of their shortest bonds to their own crystal, and are bonded to the other: 1 F of Ag₂F (from Ag to Zr).", "In the joined cell, through much of the slab of Ag₂F, some distances between neighbours have changed by about 0.3 Å beyond any strain, so it may no longer have the structure that is named."]}, "run_times": ["structure search with the learned potential PET-MAD and D3 (72 atoms): 237 s on 16 vCPUs (Intel Xeon).", "r²SCAN+rVV10 potentials and edges of a bulk crystal in our DFT code (12 atoms): 5 s on 16 vCPUs (AMD EPYC).", "HSE06 band edges of a bulk crystal in our DFT code (12 atoms): 12 s on 16 vCPUs (AMD EPYC).", "r²SCAN+rVV10 relaxation of a slab in our DFT code, 5 runs (30 to 72 atoms): 56 to 410 s each on 16 vCPUs (Intel Xeon).", "r²SCAN+rVV10 single point of a slab in our DFT code, 5 runs (30 to 72 atoms): 33 to 190 s each on 16 vCPUs (Intel Xeon)."]}